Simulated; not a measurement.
{"formula": "Hg2Pt3O8", "space_group": "R-3m", "property": "effective masses", "method": {"name": "r²SCAN without spin–orbit coupling or phonons, as the bare bands' conductivity masses, averaged over each edge's carriers at 300 K", "program": "The DFT code and BoltzTraP2 26.3.1"}, "notes": ["A carrier's mass is the harmonic mean over directions.", "The distance to the next band is the least at one k-point, among the states within 0.1 eV of the edge.", "Spin–orbit coupling on its heavy atoms can change the masses markedly."], "caution": "Some of these results are doubtful; see the notes after them.", "structure": {"cell": {"a": 6.202, "c": 15.686}, "sites": [["Hg", "6c", 0, 0, 0.3564], ["Pt", "9d", 0.5, 0, 0.5], ["O", "6c", 0, 0, 0.1053], ["O", "18h", 0.147, 0.853, 0.2364]], "relaxed_in": "r²SCAN", "starting_structure": "a guess, made by putting other elements into another crystal's structure, and relaxing or resizing it with learned potentials"}, "values": {"electron_mass_mₑ": 0.41, "electron_masses_by_direction_mₑ": {"in the ab plane": 0.4, "along c": 0.45}, "electron_density_of_states_mass_mₑ": 0.4, "effective_density_of_conduction_states_at_300_K_per_cm3": 6.4e+18, "conduction_bottom_at": "Γ", "distance_to_the_next_conduction_band_eV": 1.08, "hole_mass_mₑ": 3.1, "hole_masses_by_direction_mₑ": {"in the ab plane": 3.8, "along c": 2.2}, "hole_density_of_states_mass_mₑ": 4.6, "effective_density_of_valence_states_at_300_K_per_cm3": 2.5e+20, "valence_top_at": "Γ", "distance_to_the_next_valence_band_eV": 0.0}, "ground_state": {"method": "r²SCAN", "program": "dft", "energy_above_hull_meV_per_atom": 0, "magnetic_order": "none"}, "notes_on_the_results": {"notes": ["Two bands meet at the valence top, to within 5 meV.", "The gap of these bands, 1.02 eV, is well under HSE06's with spin–orbit coupling, 2.16, so their edges may be other states than the real ones, or have other shapes.", "The remaining notes are on the crystal's structure and ground state.", "In our tests on compounds of Rh, Ir, Pd, Pt or Au with oxygen or a halogen, so narrow a gap in r²SCAN was typically 45 to 65% narrower than HSE06's, which may itself be too wide."], "on_the_method": {"known_error": "We have no test on bands as narrow as its holes', whose masses depend strongly on the functional, and whose real carriers often hop as small polarons."}}, "run_times": {"this_property": ["r²SCAN single point with band energies, 2 runs (13 atoms, 4×4×4 k-mesh): 14 s (bands at 44 k-points) and 18 s (bands at 16 k-points) on 4 vCPUs (Intel Xeon).", "r²SCAN single point with band energies, 4 runs (13 atoms, 4×4×4 k-mesh): from 7 s (bands at 125 k-points) to 27 s (bands at 320 k-points) on 16 vCPUs, summing to 63 s.", "BoltzTraP2, band interpolation and Boltzmann transport (13 atoms, 4 bands, 402 irreducible k-points): 17 s on 4 vCPUs (AMD EPYC).", "Together these used 20 vCPU-minutes."]}}